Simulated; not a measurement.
{"series": "On a face-centred cubic metal's (111) face with an adatom, a metal atom takes 3 HCOO", "what_changes": "the metal", "about": "These values are gathered from the members' own records, and the series may have further members that aren't given here. A pair of members is compared in the methods that have both. The methods disagree on it if two put it in opposite orders, each by more than any stated margin, and it's otherwise too close to tell if one is within that margin. Signs are counted likewise. A percentage is null where the mean size is within the margin. Agreement between methods doesn't show that they're right.", "quantities": [{"quantity": "the energy to take up the last ligand from its acid, in eV", "methods_and_checks": ["A model of a step in thermal atomic layer etching. Materials and reagents are varied systematically, so this pair needn't be a known or workable etch. Each value is the energy of its equation's right side less the left, so a large positive one is a very unfavourable step. What isn't in square brackets is a gas. Each gas is the one written molecule, though some would condense or form dimers, as those of Al and Ga do strongly. Plane-wave PAW DFT, with no zero-point terms. Learned potentials proposed the structures, r²SCAN+rVV10 converged them, and any other method is a single point on those. RPBE has no dispersion term, so can put a state that dispersion binds, as it does a large adsorbed molecule, far too high. This sort of step hasn't been checked against measurements on surfaces."], "members": [{"member": "Ir", "note": "[Ir with 2 HCOO] + HCOOH → [Ir with 3 HCOO] + 0.5 H₂. By a learned potential, the surface with 3 HCOO on its Ir atom is metastable by about 0.7 eV.", "r²SCAN+rVV10": -0.92, "rev-vdW-DF2": -0.69, "RPBE": 0.08}, {"member": "Rh", "note": "[Rh with 2 HCOO] + HCOOH → [Rh with 3 HCOO] + 0.5 H₂. By a learned potential, the surface with 3 HCOO on its Rh atom is metastable by about 0.2 eV. Its own record lists a doubt.", "r²SCAN+rVV10": -0.88, "rev-vdW-DF2": -0.5, "RPBE": 0.59}], "agreement": {"margin": 0.03, "all methods but RPBE": {"on_each_member's_sign": {"agree": 2, "disagree": 0}, "on_each_pair's_order": {"agree": 1, "disagree": 0}}, "all methods": {"on_each_member's_sign": {"agree": 0, "disagree": 2}, "on_each_pair's_order": {"agree": 1, "disagree": 0}}, "rev-vdW-DF2 against r²SCAN+rVV10": {"on_each_member's_sign": {"agree": 2, "disagree": 0}, "on_each_pair's_order": {"agree": 1, "disagree": 0}, "mean_difference": 0.305, "mean_absolute_difference_as_percent_of_the_mean_size": 33.9, "mean_absolute_difference_in_changes_between_members_as_percent_of_their_mean_size": 375.0}, "RPBE against r²SCAN+rVV10": {"on_each_member's_sign": {"agree": 0, "disagree": 2}, "on_each_pair's_order": {"agree": 1, "disagree": 0}, "mean_difference": 1.23, "mean_absolute_difference_as_percent_of_the_mean_size": 137.2, "mean_absolute_difference_in_changes_between_members_as_percent_of_their_mean_size": 1175.0}}}, {"quantity": "the energy for the atom to leave with its ligands, in eV", "methods_and_checks": ["A model of a step in thermal atomic layer etching. Materials and reagents are varied systematically, so this pair needn't be a known or workable etch. Each value is the energy of its equation's right side less the left, so a large positive one is a very unfavourable step. What isn't in square brackets is a gas. Each gas is the one written molecule, though some would condense or form dimers, as those of Al and Ga do strongly. Plane-wave PAW DFT, with no zero-point terms. Learned potentials proposed the structures, r²SCAN+rVV10 converged them, and any other method is a single point on those. RPBE has no dispersion term, so can put a state that dispersion binds, as it does a large adsorbed molecule, far too high. This sort of step hasn't been checked against measurements on surfaces."], "members": [{"member": "Ir", "note": "[Ir with 3 HCOO] → [flat surface] + Ir(HCOO)₃. By a learned potential, the surface with 3 HCOO on its Ir atom is metastable by about 0.7 eV.", "r²SCAN+rVV10": 4.72, "rev-vdW-DF2": 4.14, "RPBE": 2.22}, {"member": "Rh", "note": "[Rh with 3 HCOO] → [flat surface] + Rh(HCOO)₃. By a learned potential, the surface with 3 HCOO on its Rh atom is metastable by about 0.2 eV. Its own record lists a doubt.", "r²SCAN+rVV10": 3.85, "rev-vdW-DF2": 3.19, "RPBE": 1.16}], "agreement": {"margin": 0.03, "all methods but RPBE": {"on_each_member's_sign": {"agree": 2, "disagree": 0}, "on_each_pair's_order": {"agree": 1, "disagree": 0}}, "all methods": {"on_each_member's_sign": {"agree": 2, "disagree": 0}, "on_each_pair's_order": {"agree": 1, "disagree": 0}}, "rev-vdW-DF2 against r²SCAN+rVV10": {"on_each_member's_sign": {"agree": 2, "disagree": 0}, "on_each_pair's_order": {"agree": 1, "disagree": 0}, "mean_difference": -0.62, "mean_absolute_difference_as_percent_of_the_mean_size": 14.5, "mean_absolute_difference_in_changes_between_members_as_percent_of_their_mean_size": 9.2}, "RPBE against r²SCAN+rVV10": {"on_each_member's_sign": {"agree": 2, "disagree": 0}, "on_each_pair's_order": {"agree": 1, "disagree": 0}, "mean_difference": -2.59, "mean_absolute_difference_as_percent_of_the_mean_size": 60.6, "mean_absolute_difference_in_changes_between_members_as_percent_of_their_mean_size": 21.8}}}, {"quantity": "the energy of the whole removal from this site, in eV", "methods_and_checks": ["A model of a step in thermal atomic layer etching. Materials and reagents are varied systematically, so this pair needn't be a known or workable etch. Each value is the energy of its equation's right side less the left, so a large positive one is a very unfavourable step. What isn't in square brackets is a gas. Each gas is the one written molecule, though some would condense or form dimers, as those of Al and Ga do strongly. Plane-wave PAW DFT, with no zero-point terms. Learned potentials proposed the structures, r²SCAN+rVV10 converged them, and any other method is a single point on those. RPBE has no dispersion term, so can put a state that dispersion binds, as it does a large adsorbed molecule, far too high. This sort of step hasn't been checked against measurements on surfaces."], "members": [{"member": "Ir", "note": "[surface] + 3 HCOOH → [flat surface] + Ir(HCOO)₃ + 1.5 H₂.", "r²SCAN+rVV10": 0.89, "rev-vdW-DF2": 1.06, "RPBE": 1.36}, {"member": "Rh", "note": "[surface] + 3 HCOOH → [flat surface] + Rh(HCOO)₃ + 1.5 H₂. Its own record lists a doubt.", "r²SCAN+rVV10": 0.52, "rev-vdW-DF2": 0.63, "RPBE": 1.07}], "agreement": {"margin": 0.03, "all methods but RPBE": {"on_each_member's_sign": {"agree": 2, "disagree": 0}, "on_each_pair's_order": {"agree": 1, "disagree": 0}}, "all methods": {"on_each_member's_sign": {"agree": 2, "disagree": 0}, "on_each_pair's_order": {"agree": 1, "disagree": 0}}, "rev-vdW-DF2 against r²SCAN+rVV10": {"on_each_member's_sign": {"agree": 2, "disagree": 0}, "on_each_pair's_order": {"agree": 1, "disagree": 0}, "mean_difference": 0.14, "mean_absolute_difference_as_percent_of_the_mean_size": 19.9, "mean_absolute_difference_in_changes_between_members_as_percent_of_their_mean_size": 16.2}, "RPBE against r²SCAN+rVV10": {"on_each_member's_sign": {"agree": 2, "disagree": 0}, "on_each_pair's_order": {"agree": 1, "disagree": 0}, "mean_difference": 0.51, "mean_absolute_difference_as_percent_of_the_mean_size": 72.3, "mean_absolute_difference_in_changes_between_members_as_percent_of_their_mean_size": 21.6}}}, {"quantity": "the energy of the whole removal from the bulk crystal, in eV", "methods_and_checks": ["A model of a step in thermal atomic layer etching. Materials and reagents are varied systematically, so this pair needn't be a known or workable etch. Each value is the energy of its equation's right side less the left, so a large positive one is a very unfavourable step. What isn't in square brackets is a gas. Each gas is the one written molecule, though some would condense or form dimers, as those of Al and Ga do strongly. Plane-wave PAW DFT, with no zero-point terms. Learned potentials proposed the structures, r²SCAN+rVV10 converged them, and any other method is a single point on those. RPBE has no dispersion term, so can put a state that dispersion binds, as it does a large adsorbed molecule, far too high. This sort of step hasn't been checked against measurements on surfaces."], "members": [{"member": "Ir", "note": "[Ir's share of the crystal] + 3 HCOOH → Ir(HCOO)₃ + 1.5 H₂.", "r²SCAN+rVV10": 3.03, "rev-vdW-DF2": 3.05, "RPBE": 3.15}, {"member": "Rh", "note": "[Rh's share of the crystal] + 3 HCOOH → Rh(HCOO)₃ + 1.5 H₂. Its own record lists a doubt.", "r²SCAN+rVV10": 2.11, "rev-vdW-DF2": 2.25, "RPBE": 2.37}], "agreement": {"margin": 0.03, "all methods but RPBE": {"on_each_member's_sign": {"agree": 2, "disagree": 0}, "on_each_pair's_order": {"agree": 1, "disagree": 0}}, "all methods": {"on_each_member's_sign": {"agree": 2, "disagree": 0}, "on_each_pair's_order": {"agree": 1, "disagree": 0}}, "rev-vdW-DF2 against r²SCAN+rVV10": {"on_each_member's_sign": {"agree": 2, "disagree": 0}, "on_each_pair's_order": {"agree": 1, "disagree": 0}, "mean_difference": 0.08, "mean_absolute_difference_as_percent_of_the_mean_size": 3.1, "mean_absolute_difference_in_changes_between_members_as_percent_of_their_mean_size": 13.0}, "RPBE against r²SCAN+rVV10": {"on_each_member's_sign": {"agree": 2, "disagree": 0}, "on_each_pair's_order": {"agree": 1, "disagree": 0}, "mean_difference": 0.19, "mean_absolute_difference_as_percent_of_the_mean_size": 7.4, "mean_absolute_difference_in_changes_between_members_as_percent_of_their_mean_size": 15.2}}}]}